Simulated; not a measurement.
{"formula": "RaSr2MgSi2O8", "space_group": "P-3m1", "property": "effective masses", "method": {"name": "r²SCAN without spin–orbit coupling or phonons, as the bare bands' conductivity masses, averaged over each edge's carriers at 300 K", "program": "The DFT code and BoltzTraP2 26.3.1", "known_error": "In our tests against HSE06 with spin–orbit coupling, r²SCAN's mean masses were 8% off for the electrons of 12 semiconductors and 13% off for the holes of nine, which were mostly too light."}, "notes": ["A carrier's mass is the harmonic mean over directions.", "The distance to the next band is the least at one k-point, among the states within 0.1 eV of the edge.", "Spin–orbit coupling on its heavy atoms can change the masses markedly.", "The remaining notes are on the crystal's structure and ground state.", "Nearly all the compounds of Ra from which the hull is built are copies of like elements' compounds, so a missing competing phase is likelier than usual.", "The gap in r²SCAN is typically 20 to 30% too narrow, by our tests."], "values": {"electron_mass_mₑ": 0.39, "electron_masses_by_direction_mₑ": {"in the ab plane": 0.37, "along c": 0.45}, "electron_density_of_states_mass_mₑ": 0.39, "effective_density_of_conduction_states_at_300_K_per_cm3": 6.1e+18, "conduction_bottom_at": "Γ", "distance_to_the_next_conduction_band_eV": 0.67, "hole_mass_mₑ": 2.5, "hole_masses_by_direction_mₑ": {"in the ab plane": 4.3, "along c": 1.3}, "hole_density_of_states_mass_mₑ": 4.0, "effective_density_of_valence_states_at_300_K_per_cm3": 2e+20, "valence_top_at": "K", "distance_to_the_next_valence_band_eV": 0.12}, "structure": {"cell": {"a": 5.525, "c": 7.075}, "sites": [["Ra", "1a", 0, 0, 0], ["Sr", "2d", "1/3", "2/3", 0.3364], ["Mg", "1b", 0, 0, 0.5], ["Si", "2d", "1/3", "2/3", 0.7667], ["O", "2d", "1/3", "2/3", 0.9936], ["O", "6i", 0.176, 0.824, 0.6735]], "relaxed_in": "r²SCAN", "starting_structure": "a guess, made by putting other elements into another crystal's structure, with its cell estimated from like compounds, by learned potentials and a fit to DFT's volumes"}, "ground_state": {"method": "r²SCAN", "program": "dft", "energy_above_hull_meV_per_atom": 0, "magnetic_order": "none"}, "run_times": {"this_property": ["r²SCAN single point with band energies, 2 runs (14 atoms, 4×4×4 k-mesh): 12 s (bands at 31 k-points) and 22 s (bands at 38 k-points) on 4 vCPUs (Intel Xeon).", "r²SCAN single point with band energies, 4 runs (14 atoms, 4×4×4 k-mesh): from 6 s (bands at 164 k-points) to 24 s (bands at 223 k-points) on 16 vCPUs, summing to 47 s.", "BoltzTraP2, band interpolation and Boltzmann transport (14 atoms, 6 bands, 416 irreducible k-points): 14 s on 4 vCPUs (Intel Xeon).", "Together these used 16 vCPU-minutes."]}}